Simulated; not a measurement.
{"material": "C2/c Cu₆Sn₅(001) on F-43m ZrCoBi(110)", "family": "metals on semiconductors and insulators", "design": {"substrate": "ZrCoBi", "film": "Cu6Sn5", "fit": 1}, "method": "One abrupt interface between two stoichiometric slabs in vacuum, at 0 K, with the film strained to the substrate. Indices are on the axes of each space group's standard setting. Each crystal was relaxed beforehand in r²SCAN+rVV10 in VASP. The learned potential PET-MAD ranked its faces and endings, and with D3 chose the arrangement, and but for magnetic metals and some other magnets set the film's thinning and inner displacements and each slab's far face, which DFT holds as they are. r²SCAN+rVV10 in our DFT code (PAW, 480 eV, dipole correction) relaxed up to 6 Å on each side of the interface, and the same atoms of each slab alone, for up to three pairs of endings. The values are those of the pair with the highest work of separation less the cost of its two cuts, which is the potential's less what the bare slabs gain in DFT. Band edges are those of the unstrained bulk crystals in HSE06, plus any spin–orbit shift from r²SCAN in VASP, lined up by the atoms' potentials in each slab's middle, and followed to the interface along any field there.", "check_against_measurements": {"summary": "The barriers were compared with published measurements on 249 pairs, whatever face was measured and with a pair's two barriers related by its measured gap, and were 0.45 eV off for electrons and 0.53 for holes (root mean square), with the largest misses on wide gaps. Their differences between two substrates under one metal beat predicting none, though for electrons only narrowly without the gaps of over 5 eV, but those between two metals on one substrate didn't: they were 0.44 eV off against 0.38, though 70% of those measured at 0.2 eV or more had the right sign. The works were compared with those of 62 pairs, mostly from liquid drops on ceramics or glass and then raised by 28% (the median by which the solid metals' calculated surface energies exceed their liquids' measured surface tensions), and were 0.76 J/m² too high on average, most of all on nitrides, SiC and diamond, and their differences were worse than predicting none (1.04 against 0.54 J/m²). The dipole is unchecked. Where two metals' barriers were calculated to differ by 0.65 eV or more, the measured difference was typically a third of that, so a ranking of metals is the calculation's, and may not hold in real contacts. The 25 electron barriers that were calculated at 0.6 eV or less, with 1.5 eV or more for holes, were 0.5 eV too low on average. About a fifth of the library was added after this comparison: most of its magnets, ordered alloys and semimetals, every crystal of over 24 atoms, and those with Pr, Nd or a noble gas. Eleven electron barriers with those metals, seven of them Cr's, were then 0.77 eV off, or 0.43 without Cr on BN, which was 2.2 eV too low. Three more were stopped unfinished.", "properties": {"electron barrier": {"bar": "missed, with an error in a change of substrate of 0.63 eV, against a bar of 0.40 and 1.31 for predicting no change", "least_change_taken_as_resolved": "0.65 eV"}, "hole barrier": {"bar": "missed, with an error in a change of substrate of 0.80 eV, against a bar of 0.40 and 1.71 for predicting no change", "least_change_taken_as_resolved": "0.8 eV"}}, "failed": {"a barrier's change between two metals on one substrate": "an error of 0.44 eV, against a bar of 0.40 and 0.38 for predicting no change", "work of separation": "an error in a change of 1.04 J/m², against a bar of 0.45 and 0.54 for predicting no change"}}, "known_limit": "Against measurements of liquid metals on crystals with a gap, this method's works of separation did worse than predicting no change. They are those of ideal, clean faces, and can be many times the measured ones, above all on diamond, SiC and nitrides. Our DFT code often warns that a k-mesh, which is shifted off Γ, lacks the crystal's symmetry. For 107 bulk crystals with that warning, the HSE06 gaps were within 0.1 eV of VASP's. Its effect on the slabs is untested.", "warnings": ["Nothing tests how far the two crystals would react in time, or whether this interface could be grown. Other faces, endings or oxygen contents can give very different values."], "caution": "Some of these results are doubtful; see the notes after them.", "substrate": {"formula": "ZrCoBi", "space_group": "F-43m", "lattice_lengths_A": [6.167, 6.167, 6.167], "face": "(110)", "cells_in_the_ending": 1, "outer_planes_before_relaxing": "ZrCoBi, ZrCoBi at 2.2 Å", "on_the_relaxed_bare_face": "each element's outermost atom lies at a depth of 0.0 Å for Bi, 0.4 Å for Zr and 0.5 Å for Co", "hse06_gap_eV": 1.3, "r2scan_rvv10_gap_without_spin_orbit_coupling_eV": 1.14, "spin_orbit_coupling_included": true, "bare_ionisation_energy_eV": 4.5, "bare_electron_affinity_eV": 3.2}, "film": {"formula": "Cu6Sn5", "space_group": "C2/c", "lattice_lengths_A": [10.944, 7.237, 9.824], "face": "(001)", "cells_in_the_ending": 1, "outer_planes_before_relaxing": "Cu, Sn at 0.3 Å, Cu at 0.9 Å, CuSn at 1.4 Å", "on_the_relaxed_bare_face": "each element's outermost atom lies at a depth of 0.0 Å for Sn and 0.1 Å for Cu", "note": "The lattice lengths are the unstrained crystal's, and the bare levels the strained film's.", "bare_work_function_eV": 4.49}, "fit": "2 cells of Cu₆Sn₅(001) on 3 of ZrCoBi(110), with [010] along [1-1-2], in 80.7 Å² and 165 atoms; the film is strained by +4.4% and −2.4% in the plane and −0.9% along its normal", "values": {"electron_barrier_eV": 0.55, "hole_barrier_eV": 0.75, "work_of_separation_J_per_m2": 2.05, "shortest_distance_across_A": 2.57, "interface_dipole_eV": 0.74}, "standard_errors": {}, "definitions": {"electron_barrier_eV": "The substrate's conduction edge less the Fermi level.", "hole_barrier_eV": "The Fermi level less the substrate's valence edge.", "work_of_separation_J_per_m2": "The energy to part the interface into two relaxed slabs, with the film still strained.", "shortest_distance_across_A": "The shortest distance between an atom of the substrate and one of the film.", "interface_dipole_eV": "How far joining raises the film's levels against the substrate's, from where a common vacuum level puts them."}, "search": ["the learned potential PET-MAD, with D3's dispersion, relaxed 96 placings of 3 pairs of endings, and has a work of separation of 2.21 J/m² for this one", "ZrCoBi ends, before relaxing and in one cell of its face, in ZrCoBi, ZrCoBi at 2.2 Å", "Cu₆Sn₅ ends, before relaxing and in one cell of its face, in Cu, Sn at 0.3 Å, Cu at 0.9 Å, CuSn at 1.4 Å"], "other_endings": ["in the same DFT with Cu₆Sn₅ ending in Cu, CuSn at 0.9 Å, Sn at 1.3 Å, Cu at 2.1 Å, which ranks 0.22 J/m² behind: electron barrier 0.55 eV, hole barrier 0.75 eV, dipole +0.77 eV and work of separation 1.87 J/m², with a bare work function of 4.52 eV for Cu₆Sn₅ and Cu–Co nearest across (its joined cell's furthest atom, of Cu, moved 1.31 Å; less sure, for states deep in a bare slab's gap, a rearranged joined cell and a rearranged bare slab)", "in the same DFT with Cu₆Sn₅ ending in CuSn, Sn at 0.6 Å, Cu at 1.3 Å, Sn at 1.7 Å, which ranks 0.23 J/m² behind: electron barrier 0.52 eV, hole barrier 0.77 eV, dipole +0.81 eV and work of separation 1.82 J/m², with a bare work function of 4.54 eV for Cu₆Sn₅ and Sn–Co nearest across (its joined cell's furthest atom, of Sn, moved 0.84 Å; less sure, for states deep in a bare slab's gap)"], "bonding": "shortest distance across 2.57 Å (Sn–Co, the film's atom first); contacts within 1.17 times their covalent radii and 0.7 Å of both atoms' shortest: Sn–Co 3.7 per nm² at 2.57–2.69 Å, Cu–Co 3.7 per nm² at 2.65–2.76 Å, Cu–Bi 11.2 per nm² at 2.66–3.26 Å, Cu–Zr 7.4 per nm² at 2.72–3.53 Å, Sn–Zr 7.4 per nm² at 2.90–3.20 Å", "structure": {"cell_A": [[4.361, 6.167, 0.0], [-8.722, 6.167, 0.0], [0.0, 0.0, 50.4]], "symbols": "Zr Co Bi Zr Co Bi Zr Co Bi Zr Co Bi Zr Co Bi Zr Co Bi Zr Co Bi Zr Co Bi Zr Co Bi Zr Co Bi Zr Co Bi Zr Co Bi Zr Co Bi Zr Co Bi Zr Co Bi Zr Co Bi Zr Co Bi Zr Co Bi Zr Co Bi Zr Co Bi Zr Co Bi Zr Co Bi Zr Co Bi Zr Co Bi Zr Co Bi Zr Co Bi Zr Co Bi Zr Co Bi Zr Co Bi Zr Co Bi Zr Co Bi Zr Co Bi Zr Co Bi Sn Cu Sn Cu Sn Cu Cu Sn Cu Sn Cu Sn Cu Sn Cu Sn Cu Cu Sn Cu Sn Cu Sn Cu Sn Cu Sn Cu Cu Sn Cu Sn Cu Sn Cu Sn Cu Sn Cu Cu Sn Cu Sn Cu Sn Cu Sn Cu Sn Cu Cu Sn Cu Sn Cu Sn Cu Sn Cu Sn Cu Cu Sn Cu Sn Cu", "substrate_atoms": 99, "positions_from_the_learned_potential_A": [[-4.36, 6.14, 7.11], [-2.18, 10.78, 7.17], [-4.36, 9.21, 6.74], [-2.18, 9.27, 9.06], [-4.36, 7.67, 9.11], [-6.54, 6.2, 9.21], [-4.36, 6.15, 11.34], [-2.18, 10.79, 11.34], [-4.36, 9.24, 11.29], [-2.18, 9.25, 13.49], [-4.36, 7.71, 13.49], [-2.18, 6.17, 13.49], [-4.36, 12.33, 15.67], [-6.54, 4.63, 15.67], [-4.36, 9.25, 15.67], [-2.18, 9.25, 17.85], [-4.36, 7.71, 17.85], [-2.18, 6.17, 17.85], [-4.36, 6.17, 20.03], [-2.18, 10.79, 20.03], [-4.36, 9.25, 20.03], [-2.18, 9.25, 22.21], [-4.36, 7.71, 22.21], [-2.18, 6.17, 22.21], [-4.37, 6.17, 24.36], [-6.54, 4.63, 24.37], [-4.36, 9.25, 24.39], [-2.18, 9.24, 26.58], [-4.35, 7.71, 26.56], [-2.18, 6.17, 26.48], [-4.19, 6.18, 28.72], [-6.52, 4.62, 28.62], [-4.4, 9.27, 28.77], [-4.36, 12.3, 7.11], [2.18, 4.61, 7.17], [-0.0, 3.04, 6.74], [2.18, 3.11, 9.06], [-0.0, 1.5, 9.11], [2.18, 6.2, 9.21], [-4.36, 12.32, 11.34], [2.18, 4.62, 11.34], [-0.0, 3.07, 11.29], [-6.54, 9.25, 13.49], [0.0, 1.54, 13.49], [-6.54, 6.17, 13.49], [-0.0, 6.17, 15.67], [2.18, 4.63, 15.67], [0.0, 3.08, 15.67], [-6.54, 9.25, 17.85], [0.0, 1.54, 17.85], [-6.54, 6.17, 17.85], [0.0, 0.0, 20.03], [2.18, 4.63, 20.03], [-0.0, 3.08, 20.03], [-6.54, 9.25, 22.21], [0.0, 1.54, 22.21], [-6.54, 6.17, 22.21], [-4.36, 12.33, 24.38], [2.18, 4.62, 24.37], [0.0, 3.08, 24.38], [2.18, 3.09, 26.56], [0.0, 1.54, 26.55], [-6.51, 6.18, 26.54], [-4.36, 12.3, 28.65], [2.14, 4.69, 28.71], [-0.01, 3.11, 28.75], [-0.0, 6.14, 7.11], [-2.18, 4.61, 7.17], [-0.0, 9.21, 6.74], [-2.18, 3.11, 9.06], [-0.0, 7.67, 9.11], [-2.18, 6.2, 9.21], [0.0, 6.15, 11.34], [-2.18, 4.62, 11.34], [-0.0, 9.24, 11.29], [-2.18, 3.08, 13.49], [0.0, 7.71, 13.49], [2.18, 6.17, 13.49], [-4.36, 6.17, 15.67], [-2.18, 4.63, 15.67], [0.0, 9.25, 15.67], [-2.18, 3.08, 17.85], [-0.0, 7.71, 17.85], [2.18, 6.17, 17.85], [0.0, 6.17, 20.03], [-2.18, 4.63, 20.03], [0.0, 9.25, 20.03], [-2.18, 3.08, 22.21], [-0.0, 7.71, 22.21], [2.18, 6.17, 22.21], [0.01, 6.16, 24.36], [-2.18, 4.61, 24.36], [-0.01, 9.25, 24.38], [-2.18, 3.08, 26.55], [-0.0, 7.7, 26.54], [2.16, 6.18, 26.54], [-0.12, 6.19, 28.69], [-2.16, 4.66, 28.71], [-4.33, 3.11, 28.77], [1.46, 6.77, 43.66], [-2.83, 8.06, 43.21], [1.79, 3.27, 43.32], [-0.89, 6.75, 42.41], [-3.79, 10.29, 42.31], [0.86, 5.23, 41.51], [-1.75, 8.85, 41.07], [3.26, 6.57, 41.08], [2.75, 3.92, 40.68], [-6.22, 7.46, 40.11], [-3.95, 8.93, 39.79], [0.49, 4.21, 38.99], [-2.11, 7.64, 38.75], [-4.77, 11.07, 38.47], [-0.26, 6.37, 37.7], [-4.52, 7.85, 37.38], [1.72, 5.16, 36.8], [-0.33, 0.27, 36.34], [1.23, 2.48, 36.34], [-5.13, 10.01, 35.9], [-2.72, 11.1, 35.41], [-3.37, 8.49, 34.93], [2.42, 6.04, 34.37], [-1.41, 7.25, 34.02], [-5.69, 8.45, 33.5], [0.2, 5.94, 32.72], [-2.3, 9.25, 32.51], [2.11, 4.41, 32.35], [-6.48, 8.93, 30.58], [-4.25, 11.51, 32.23], [-4.26, 7.55, 31.31], [2.04, 6.42, 30.67], [-2.25, 8.35, 30.03], [-5.09, 6.77, 43.66], [-0.65, 1.89, 43.21], [-0.39, 9.44, 43.32], [-7.43, 6.75, 42.41], [-1.61, 4.12, 42.31], [-5.68, 5.23, 41.51], [0.43, 2.68, 41.07], [-3.29, 6.57, 41.08], [-3.8, 3.92, 40.68], [0.32, 7.46, 40.11], [-1.77, 2.76, 39.79], [-1.69, 10.37, 38.99], [0.07, 1.47, 38.75], [-2.59, 4.9, 38.47], [-6.81, 6.37, 37.7], [-2.34, 1.68, 37.38], [-4.82, 5.16, 36.8], [-2.51, 6.44, 36.34], [-0.95, 8.65, 36.34], [-2.95, 3.84, 35.9], [-0.52, 5.03, 35.26], [-1.16, 2.4, 35.0], [-3.77, 5.8, 34.14], [0.69, 1.04, 34.06], [-3.44, 2.55, 33.51], [-6.15, 5.78, 33.15], [-0.18, 3.28, 32.68], [-4.39, 4.57, 31.78], [-0.12, 7.92, 31.21], [-2.06, 5.87, 31.11], [-2.29, 3.13, 30.97], [-6.41, 6.26, 30.58], [-0.03, 1.5, 30.89]], "relaxed_positions_A": [[-4.36, 6.14, 7.11], [-2.18, 10.78, 7.17], [-4.36, 9.21, 6.74], [-2.18, 9.27, 9.06], [-4.36, 7.67, 9.11], [-6.54, 6.2, 9.21], [-4.36, 6.15, 11.34], [-2.18, 10.79, 11.34], [-4.36, 9.24, 11.29], [-2.18, 9.25, 13.49], [-4.36, 7.71, 13.49], [-2.18, 6.17, 13.49], [-4.36, 12.33, 15.67], [-6.54, 4.63, 15.67], [-4.36, 9.25, 15.67], [-2.18, 9.25, 17.85], [-4.36, 7.71, 17.85], [-2.18, 6.17, 17.85], [-4.36, 6.17, 20.03], [-2.18, 10.79, 20.03], [-4.36, 9.25, 20.03], [-2.18, 9.25, 22.21], [-4.36, 7.71, 22.21], [-2.18, 6.17, 22.21], [-4.37, 6.16, 24.37], [-6.54, 4.63, 24.38], [-4.36, 9.25, 24.39], [-2.19, 9.24, 26.58], [-4.35, 7.71, 26.58], [-2.18, 6.17, 26.5], [-4.23, 6.15, 28.73], [-6.54, 4.61, 28.65], [-4.41, 9.29, 28.77], [-4.36, 12.3, 7.11], [2.18, 4.61, 7.17], [-0.0, 3.04, 6.74], [2.18, 3.11, 9.06], [-0.0, 1.5, 9.11], [2.18, 6.2, 9.21], [-4.36, 12.32, 11.34], [2.18, 4.62, 11.34], [-0.0, 3.07, 11.29], [-6.54, 9.25, 13.49], [0.0, 1.54, 13.49], [-6.54, 6.17, 13.49], [0.0, 6.17, 15.67], [2.18, 4.63, 15.67], [0.0, 3.08, 15.67], [-6.54, 9.25, 17.85], [0.0, 1.54, 17.85], [-6.54, 6.17, 17.85], [0.0, 0.0, 20.03], [2.18, 4.63, 20.03], [0.0, 3.08, 20.03], [-6.54, 9.25, 22.21], [0.0, 1.54, 22.21], [-6.54, 6.17, 22.21], [-4.36, 12.33, 24.39], [2.18, 4.62, 24.38], [0.0, 3.08, 24.38], [2.18, 3.09, 26.56], [0.0, 1.54, 26.57], [-6.51, 6.17, 26.55], [-4.36, 12.3, 28.68], [2.16, 4.7, 28.72], [0.0, 3.12, 28.76], [-0.0, 6.14, 7.11], [-2.18, 4.61, 7.17], [-0.0, 9.21, 6.74], [-2.18, 3.11, 9.06], [-0.0, 7.67, 9.11], [-2.18, 6.2, 9.21], [0.0, 6.15, 11.34], [-2.18, 4.62, 11.34], [-0.0, 9.24, 11.29], [-2.18, 3.08, 13.49], [0.0, 7.71, 13.49], [2.18, 6.17, 13.49], [-4.36, 6.17, 15.67], [-2.18, 4.63, 15.67], [0.0, 9.25, 15.67], [-2.18, 3.08, 17.85], [0.0, 7.71, 17.85], [2.18, 6.17, 17.85], [0.0, 6.17, 20.03], [-2.18, 4.63, 20.03], [0.0, 9.25, 20.03], [-2.18, 3.08, 22.21], [0.0, 7.71, 22.21], [2.18, 6.17, 22.21], [0.01, 6.16, 24.37], [-2.18, 4.62, 24.38], [-0.0, 9.25, 24.39], [-2.17, 3.07, 26.57], [-0.01, 7.7, 26.57], [2.16, 6.17, 26.55], [-0.12, 6.19, 28.72], [-2.16, 4.65, 28.72], [-4.33, 3.11, 28.77], [1.48, 6.79, 43.74], [-2.8, 8.07, 43.28], [1.82, 3.29, 43.4], [-0.86, 6.76, 42.48], [-3.76, 10.3, 42.38], [0.89, 5.25, 41.58], [-1.72, 8.87, 41.14], [3.28, 6.58, 41.15], [2.77, 3.93, 40.75], [-6.19, 7.48, 40.18], [-3.93, 8.95, 39.86], [0.52, 4.22, 39.06], [-2.08, 7.65, 38.82], [-4.74, 11.09, 38.54], [-0.24, 6.38, 37.77], [-4.49, 7.86, 37.45], [1.75, 5.17, 36.87], [-0.31, 0.28, 36.41], [1.25, 2.5, 36.41], [-5.1, 10.02, 35.97], [-2.69, 11.11, 35.48], [-3.33, 8.53, 35.0], [2.42, 6.04, 34.43], [-1.37, 7.28, 34.12], [-5.65, 8.43, 33.57], [0.2, 5.94, 32.77], [-2.33, 9.22, 32.54], [2.14, 4.36, 32.37], [-6.54, 8.91, 30.51], [-4.25, 11.59, 32.31], [-4.31, 7.65, 31.19], [2.03, 6.39, 30.71], [-2.24, 8.42, 30.04], [-5.06, 6.79, 43.74], [-0.62, 1.9, 43.28], [-0.36, 9.46, 43.4], [-7.4, 6.76, 42.48], [-1.58, 4.13, 42.38], [-5.65, 5.25, 41.58], [0.46, 2.7, 41.14], [-3.26, 6.58, 41.15], [-3.77, 3.93, 40.75], [0.35, 7.48, 40.18], [-1.74, 2.78, 39.86], [-1.66, 10.39, 39.06], [0.1, 1.48, 38.82], [-2.56, 4.92, 38.54], [-6.78, 6.38, 37.77], [-2.31, 1.69, 37.45], [-4.79, 5.17, 36.87], [-2.49, 6.45, 36.41], [-0.93, 8.67, 36.41], [-2.92, 3.85, 35.97], [-0.5, 5.03, 35.32], [-1.16, 2.41, 35.07], [-3.75, 5.85, 34.21], [0.7, 1.08, 34.16], [-3.44, 2.52, 33.56], [-6.14, 5.79, 33.22], [-0.2, 3.29, 32.72], [-4.36, 4.59, 31.9], [-0.11, 7.88, 31.2], [-2.1, 5.89, 31.11], [-2.33, 3.16, 31.03], [-6.4, 6.22, 30.65], [-0.06, 1.51, 30.91]], "largest_force_eV_per_A": 0.026}, "notes_on_the_results": {"warnings": ["Alone, the slab of ZrCoBi has states deep in its gap, as a face that isn't fully reconstructed does. Its bare levels, the dipole and the work may therefore be far from a real surface's, and so may the line-up where the crystals hardly bond.", "The joined cell has rearranged, moving an atom of Cu in Cu₆Sn₅ by 1.7 Å, and another search could end elsewhere."]}, "run_times": ["structure search with the learned potential PET-MAD and D3 (165 atoms): 519 s on 16 vCPUs (AMD EPYC).", "r²SCAN+rVV10 potentials and edges of a bulk crystal in our DFT code (3 atoms): 6 s on 16 vCPUs (AMD EPYC).", "HSE06 band edges of a bulk crystal in our DFT code (3 atoms): 12 s on 16 vCPUs (Intel Xeon).", "r²SCAN+rVV10 relaxation of a slab in our DFT code, 7 runs (66 to 165 atoms): 50 to 781 s each on 16 vCPUs (AMD EPYC).", "r²SCAN+rVV10 single point of a slab in our DFT code, 3 runs (165 atoms): 488 to 999 s each on 60 vCPUs (Intel Xeon).", "r²SCAN+rVV10 single point of a slab in our DFT code, 4 runs (66 to 99 atoms): 86 to 247 s each on 16 vCPUs (AMD EPYC)."]}